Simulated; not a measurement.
{"series": "Ordered monolayers: R = butyl; bare Ru(10-10); 4.36 molecules per nm²", "what_changes": "the head", "about": "These values are gathered from the members' own records, and the series may have further members that aren't given here. A pair of members is compared in the methods that have both. The methods disagree on it if two put it in opposite orders, each by more than any stated margin, and it's otherwise too close to tell if one is within that margin. Signs are counted likewise. A percentage is null where the mean size is within the margin. Agreement between methods doesn't show that they're right.", "quantities": [{"quantity": "the energy of the equation, per molecule, in eV", "methods_and_checks": ["Plane-wave PAW DFT in VASP 6.6.1, at 0 K with no vibrations. rev-vdW-DF2 relaxed the structures, and r²SCAN+rVV10, optB88-vdW and BEEF-vdW are single points on those. These calculations missed our marks against measured monolayers, as their changes of work function are off by 69 to 87%, mostly too negative, and their energies are unchecked. A second, harder search of 55 random layers found a packing over 0.1 eV lower for 3 of them, by up to 0.3 eV (16%). It moved their changes of work function, which depend strongly on the packing, by about 0.14 eV (12%) on average, and by up to 1.6 eV."], "members": [{"member": "R–COOH → RCOO* + ½ H₂", "rev-vdW-DF2": -2.08, "r²SCAN+rVV10": -2.22, "optB88-vdW": -2.29, "BEEF-vdW": -1.77}, {"member": "R–NH₂ → RNH₂*", "rev-vdW-DF2": -1.51, "r²SCAN+rVV10": -1.64, "optB88-vdW": -1.62, "BEEF-vdW": -1.01}, {"member": "R–PO(OH)₂ → RPO₃H* + ½ H₂", "rev-vdW-DF2": -2.67, "r²SCAN+rVV10": -2.88, "optB88-vdW": -2.93, "BEEF-vdW": -2.24}, {"member": "R–SH → RS* + ½ H₂", "rev-vdW-DF2": -2.67, "r²SCAN+rVV10": -2.8, "optB88-vdW": -2.75, "BEEF-vdW": -2.23}], "agreement": {"margin": 0.1, "all methods": {"on_each_member's_sign": {"agree": 4, "disagree": 0}, "on_each_pair's_order": {"agree": 5, "disagree": 0, "too_close_to_tell": 1}}, "r²SCAN+rVV10 against rev-vdW-DF2": {"on_each_member's_sign": {"agree": 4, "disagree": 0}, "on_each_pair's_order": {"agree": 5, "disagree": 0, "too_close_to_tell": 1}, "mean_difference": -0.152, "mean_absolute_difference_as_percent_of_the_mean_size": 6.8, "mean_absolute_difference_in_changes_between_members_as_percent_of_their_mean_size": 6.1}, "optB88-vdW against rev-vdW-DF2": {"on_each_member's_sign": {"agree": 4, "disagree": 0}, "on_each_pair's_order": {"agree": 5, "disagree": 0, "too_close_to_tell": 1}, "mean_difference": -0.165, "mean_absolute_difference_as_percent_of_the_mean_size": 7.4, "mean_absolute_difference_in_changes_between_members_as_percent_of_their_mean_size": 15.7}, "BEEF-vdW against rev-vdW-DF2": {"on_each_member's_sign": {"agree": 4, "disagree": 0}, "on_each_pair's_order": {"agree": 5, "disagree": 0, "too_close_to_tell": 1}, "mean_difference": 0.42, "mean_absolute_difference_as_percent_of_the_mean_size": 18.8, "mean_absolute_difference_in_changes_between_members_as_percent_of_their_mean_size": 14.3}}}, {"quantity": "the change of work function, in eV", "methods_and_checks": ["Plane-wave PAW DFT in VASP 6.6.1, at 0 K with no vibrations. rev-vdW-DF2 relaxed the structures, and r²SCAN+rVV10, optB88-vdW and BEEF-vdW are single points on those. These calculations missed our marks against measured monolayers, as their changes of work function are off by 69 to 87%, mostly too negative, and their energies are unchecked. A second, harder search of 55 random layers found a packing over 0.1 eV lower for 3 of them, by up to 0.3 eV (16%). It moved their changes of work function, which depend strongly on the packing, by about 0.14 eV (12%) on average, and by up to 1.6 eV."], "members": [{"member": "R–COOH → RCOO* + ½ H₂", "rev-vdW-DF2": -1.47, "r²SCAN+rVV10": -1.44, "optB88-vdW": -1.42, "BEEF-vdW": -1.26}, {"member": "R–NH₂ → RNH₂*", "rev-vdW-DF2": -2.76, "r²SCAN+rVV10": -2.79, "optB88-vdW": -2.75, "BEEF-vdW": -2.7}, {"member": "R–PO(OH)₂ → RPO₃H* + ½ H₂", "rev-vdW-DF2": -1.55, "r²SCAN+rVV10": -1.46, "optB88-vdW": -1.5, "BEEF-vdW": -1.34}, {"member": "R–SH → RS* + ½ H₂", "rev-vdW-DF2": -1.11, "r²SCAN+rVV10": -1.01, "optB88-vdW": -1.07, "BEEF-vdW": -0.93}], "agreement": {"margin": 0.3, "all methods": {"on_each_member's_sign": {"agree": 4, "disagree": 0}, "on_each_pair's_order": {"agree": 5, "disagree": 0, "too_close_to_tell": 1}}, "r²SCAN+rVV10 against rev-vdW-DF2": {"on_each_member's_sign": {"agree": 4, "disagree": 0}, "on_each_pair's_order": {"agree": 5, "disagree": 0, "too_close_to_tell": 1}, "mean_difference": 0.0475, "mean_absolute_difference_as_percent_of_the_mean_size": 3.6, "mean_absolute_difference_in_changes_between_members_as_percent_of_their_mean_size": 8.9}, "optB88-vdW against rev-vdW-DF2": {"on_each_member's_sign": {"agree": 4, "disagree": 0}, "on_each_pair's_order": {"agree": 5, "disagree": 0, "too_close_to_tell": 1}, "mean_difference": 0.0375, "mean_absolute_difference_as_percent_of_the_mean_size": 2.2, "mean_absolute_difference_in_changes_between_members_as_percent_of_their_mean_size": 2.6}, "BEEF-vdW against rev-vdW-DF2": {"on_each_member's_sign": {"agree": 4, "disagree": 0}, "on_each_pair's_order": {"agree": 5, "disagree": 0, "too_close_to_tell": 1}, "mean_difference": 0.165, "mean_absolute_difference_as_percent_of_the_mean_size": 9.6, "mean_absolute_difference_in_changes_between_members_as_percent_of_their_mean_size": 9.5}}}]}